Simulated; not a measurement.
{"formula": "Fr2MgH4", "space_group": "I4/mmm", "property": "relaxed structure and formation energy", "method": {"name": "r²SCAN", "program": "dft", "known_error": "On compounds other than oxides and halides in our tests, it missed measured formation enthalpies by 0.06 eV per atom and volumes by 1.6% on average."}, "notes": ["The values with spin–orbit coupling rest on a further run, with no atom moved. All the others leave it out.", "The hull is built from a list of measured and predicted phases of these elements, in the same method. Most of those were relaxed by a learned potential and then loosely by DFT, which in a few left the potential's cell as it was.", "The formation energy leaves out zero-point energy, which matters with so much hydrogen.", "A label such as H1 counts that element's sites, in the structure's order.", "The formation energy is relative to bcc Fr (a calculated form, as the solid has never been made), hcp Mg and H₂ molecules.", "Nearly all the compounds of Fr from which the hull is built are copies of like elements' compounds, so a missing competing phase is likelier than usual.", "Francium has no stable isotope, so this crystal is radioactive.", "The gap in r²SCAN is typically 20 to 30% too narrow, by our tests."], "caution": "Some of these results are doubtful; see the notes after them.", "structure": {"cell": {"a": 4.348, "c": 15.251}, "sites": [["Fr", "4e", 0, 0, 0.3526], ["Mg", "2a", 0, 0, 0], ["H", "4c", 0, 0.5, 0], ["H", "4e", 0, 0, 0.1261]], "relaxed_in": "r²SCAN", "before_relaxation": {"source": "a guess, made by putting other elements into another crystal's structure, with its cell estimated from like compounds, by learned potentials and a fit to DFT's volumes", "space_group": "I4/mmm", "cell": {"a": 4.36, "c": 15.015}, "sites": [["Fr", "4e", 0, 0, 0.3545], ["Mg", "2a", 0, 0, 0], ["H", "4c", 0, 0.5, 0], ["H", "4e", 0, 0, 0.1308]]}}, "values": {"formation_energy_eV_per_atom": -0.272, "energy_above_hull_meV_per_atom": 15, "band_gap_eV": 3.26, "gap_is_direct": false, "least_direct_gap_eV": 3.45, "density_g_per_cm3": 5.46, "volume_Å3_per_atom": 20.59, "magnetic_order": "none", "formation_energy_with_spin_orbit_eV_per_atom": -0.276, "band_gap_with_spin_orbit_eV": 3.24, "least_direct_gap_with_spin_orbit_eV": 3.44, "dimensions_of_bonding": 3, "is_polar": false, "nearest_neighbours_Å": {"Mg–H": 1.92, "Fr–H": 3.09}, "neighbours": {"Fr": "9 H (4 at 3.09, 4 at 3.13 and 1 at 3.46 Å)", "Mg": "6 H (2 at 1.92 and 4 at 2.17 Å) [MgH₆ octahedron, uneven bonds]", "H1": "2 Mg at 2.17 Å (180° apart) and 4 Fr at 3.13 Å", "H2": "1 Mg at 1.92 Å and 5 Fr (4 at 3.09 and 1 at 3.46 Å)"}, "shortest_distances_of_other_pairs_Å": {"Fr–Mg": 3.81}, "lowest_mixture_of_other_formulas": [{"formula": "Fr3MgH5", "space_group": "I4/mcm", "share_of_atoms": 0.514, "formation_energy_eV_per_atom": -0.27, "structure_is_by_analogy": true}, {"formula": "Fr4Mg3H10", "space_group": "Cmce", "share_of_atoms": 0.486, "formation_energy_eV_per_atom": -0.304, "structure_is_by_analogy": true}], "energy_above_that_mixture_meV_per_atom": 15}, "notes_on_the_results": {"notes": ["DFT reaches this structure both by itself and after a learned potential has taken the relaxation's first steps. No distortion of lower symmetry was looked for, except any that an order of spins or orbitals brings, so the crystal may be unstable against one.", "Through its 6 H, Mg shares corners with 4 Mg (Mg–H–Mg 180°). That count leaves out Fr.", "Another structure of this formula, one built by analogy with a form of Cs₂MgH₄, in space group Pnma, lies 12 meV per atom below the crystal. That structure has a formation energy of −0.284 eV per atom and 24.7 Å³ per atom, and is listed with 28 atoms in its primitive cell. On its own mesh of k-points, that structure's gap is 4.1 eV in r²SCAN.", "The relaxed crystal is itself among the listed phases, one built by analogy with a form of Cs₂MgH₄.", "No moments survive from a start with parallel spins.", "The band gap is indirect, from a point near k = (0.33, 0, 0) to a point near k = (0.23, 0.23, 0). The least direct gap lies at a point near k = (0.19, 0.19, 0). Here k is in the reciprocal axes of the conventional cell."]}, "run_times": {"relaxation_and_ground_state": ["The learned potential PET-MAD, first guess at the structure, which DFT may not use (7 atoms): 18 s on 4 vCPUs (Intel Xeon).", "r²SCAN single point, 4 runs (7 atoms): from 3 s (75 k-points) to 8 s (64 k-points, spin-polarised) on 4 vCPUs, summing to 24 s.", "r²SCAN relaxation, 3 runs (7 atoms): from 5 s (64 k-points, 2 steps) to 21 s (64 k-points, 9 steps) on 4 vCPUs (AMD EPYC), summing to 36 s.", "r²SCAN single point with band energies, 3 runs (7 atoms, 64 k-points): from 3 s (bands at 11 k-points) to 8 s (bands at 56 k-points) on 4 vCPUs, summing to 18 s.", "r²SCAN+SOC single point with band energies (7 atoms, 75 k-points, bands at 12 k-points): 14 s on 4 vCPUs (AMD EPYC).", "Together these used 7.3 vCPU-minutes."]}}